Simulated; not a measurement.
{"solid": "ZrP", "about": "A crystal that was calculated as a possible film or rival in conductors' atomic layer deposition. It may be unstable, or no solid at these temperatures. It was relaxed from 2 structures of databases, of which the lowest goes on, with no shaking. No other forms were searched, so this needn't be the lowest or the usual one.", "method": "Plane-wave PAW DFT, with no Hubbard U or spin–orbit coupling. rev-vdW-DF2 made the structures, and the other functionals are single points on those. Each energy had a search for lower electronic states, and is extrapolated to no smearing. optB88-vdW is close kin to rev-vdW-DF2, so their agreement shows little, and RPBE has no dispersion, which leaves layered and molecular crystals strained or unbound. Every functional's thermal terms come from rev-vdW-DF2's harmonic phonons (by phonopy), at a fixed volume, with no electronic, magnetic or configurational entropy. Melting, sublimation and other changes of phase are ignored.", "lab_check": "This sort of solid hasn't been checked against measurements here.", "formation_in_eV_an_atom": {"from": "solid Zr and black phosphorus", "static_energy": {"rev-vdW-DF2": -1.46, "r²SCAN+rVV10": -1.585, "optB88-vdW": -1.457, "RPBE": -1.407}, "agreement_on_that": "The methods agree on the sign, and range over 0.18 eV an atom, or 12% of their mean.", "enthalpy_at_298_K": {"rev-vdW-DF2": -1.458, "r²SCAN+rVV10": -1.583, "optB88-vdW": -1.455, "RPBE": -1.405}, "free_energy_at_200_°C": {"rev-vdW-DF2": -1.427, "r²SCAN+rVV10": -1.552, "optB88-vdW": -1.424, "RPBE": -1.374}, "free_energy_at_300_°C": {"rev-vdW-DF2": -1.42, "r²SCAN+rVV10": -1.545, "optB88-vdW": -1.417, "RPBE": -1.367}, "free_energy_at_400_°C": {"rev-vdW-DF2": -1.413, "r²SCAN+rVV10": -1.538, "optB88-vdW": -1.41, "RPBE": -1.361}}, "in_rev-vdW-DF2": {"space_group": "P6_3/mmc (194)", "volume_in_Å³_an_atom": 18.53, "shortest_distances_in_Å": {"P–Zr": 2.581, "Zr–Zr": 3.369}, "structure": {"cell": {"a_Å": 3.693, "b_Å": 3.693, "c_Å": 12.555, "alpha": 90.0, "beta": 90.0, "gamma": 120.0}, "fractional_positions": "Zr 0.3333 0.6667 0.3842; Zr 0.6667 0.3333 0.8842; Zr 0.6667 0.3333 0.6158; Zr 0.3333 0.6667 0.1158; P 0.6667 0.3333 0.2500; P 0.3333 0.6667 0.7500; P 0.0000 0.0000 0.5000; P 0.0000 0.0000 0.0000"}, "other_forms": [{"space_group": "Fm-3m (225)", "higher_by_eV_an_atom": 0.043}], "phonons": {"atoms_in_the_supercell": 56, "highest_in_cm⁻¹_with_no_LO–TO_splitting": 395, "zero_point_energy_in_eV_an_atom": 0.045, "entropy_at_298_K_in_J/K_a_mole_of_formula_units": 50.2}}, "run_times": ["rev-vdW-DF2 relaxation of a crystal, 2 runs (2 to 8 atoms): 9 to 12 s each on 16 vCPUs (AMD EPYC, Intel Xeon).", "rev-vdW-DF2 single point, with a search for lower electronic states, 2 runs (2 to 8 atoms): 8 to 15 s each on 16 vCPUs (AMD EPYC).", "r²SCAN+rVV10 single point, with a search for lower electronic states (8 atoms): 51 s on 16 vCPUs (Intel Xeon).", "optB88-vdW single point, with a search for lower electronic states (8 atoms): 20 s on 16 vCPUs (Intel Xeon).", "RPBE single point, with a search for lower electronic states (8 atoms): 22 s on 16 vCPUs (Intel Xeon).", "rev-vdW-DF2 forces for phonopy's finite displacements, in the DFT code (56 atoms): 262 s on 16 vCPUs (Intel Xeon)."]}